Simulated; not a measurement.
{"formula": "RhNb3Te6", "space_group": "P6_322", "property": "Bader charges", "method": {"name": "r²SCAN, with Bader's analysis of the density", "program": "our DFT code", "known_error": "In our tests on over 100 crystals, our DFT code's and VASP's mean charges of an element differed by 0.01 e in the median, and by about 0.3 e at most, in perchlorates, where our DFT code's match a calculation with all the electrons."}, "notes": ["A Bader charge is not an oxidation state: in a salt it's usually smaller, and in an alloy it also counts how the atoms share the space.", "Our own script averages the atoms' charges, and gives any maximum of the density on a bond between two like atoms of a non-metal or metalloid to those atoms.", "Electrons between the atoms, as in an electride, count as an atom's unless the density has a maximum there.", "The values leave out spin–orbit coupling."], "structure": {"cell": {"a": 6.496, "c": 13.355}, "sites": [["Rh", "2c", "1/3", "2/3", 0.25], ["Nb", "2a", 0, 0, 0], ["Nb", "4f", "1/3", "2/3", 0.4986], ["Te", "12i", 0.0061, 0.334, 0.8664]], "relaxed_in": "r²SCAN", "starting_structure": "a guess, made by putting other elements into a known structure and scaling its cell"}, "values": {"mean_charges_e": {"Rh": -0.13, "Nb": 1.13, "Te": -0.54}, "mean_basin_volumes_Å3": {"Rh": 17.5, "Nb": 16.3, "Te": 29.6}}, "ground_state": {"method": "r²SCAN", "program": "our DFT code", "energy_above_hull_meV_per_atom": 53, "magnetic_order": "none"}, "run_times": {"this_property": ["Our DFT code, r²SCAN single point with Bader charges (20 atoms, 256 k-points): 39 s on 16 vCPUs (Intel Xeon)."]}}